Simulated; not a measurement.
{"material": "Pna2₁ ZnGeN₂(010) on P-4m2 Si₃Ge(112) [diamond structure (110)]", "family": "junctions of semiconductors and insulators", "design": {"substrate": "Si3Ge", "film": "ZnGeN2", "fit": 1}, "method": "One abrupt interface between two stoichiometric slabs in vacuum, at 0 K, with the film strained to the substrate. Indices are on the axes of each space group's standard setting. Each crystal was relaxed beforehand in r²SCAN+rVV10 in VASP. The learned potential PET-MAD ranked its faces and endings, and with D3 chose the arrangement, and but for magnetic metals and some other magnets set the film's thinning and inner displacements and each slab's far face, which DFT holds as they are. r²SCAN+rVV10 in our DFT code (PAW, 480 eV, dipole correction) relaxed up to 6 Å on each side of the interface, and the same atoms of each slab alone, for up to three pairs of endings. The values are those of the pair with the highest work of separation less the cost of its two cuts, which is the potential's less what the bare slabs gain in DFT. Band edges are those of the unstrained bulk crystals in HSE06, plus any spin–orbit shift from r²SCAN in VASP, lined up by the atoms' potentials in each slab's middle, and followed to the interface along any field there.", "check_against_measurements": {"summary": "The valence offsets were compared with published measurements on 103 pairs, whatever face was measured, and the conduction offsets on 40, many of them derived from measured gaps. They were 0.91 and 0.93 eV off (root mean square). Half of the valence offsets were within 0.38 eV, but 19 missed by over 1 eV, and the worst by 3.9 eV. Sorted afterwards, those with a face that is said to be made neutral by a partly filled plane, or with a warning of a field, did no better than predicting no change, and those with a gap of over 6 eV were about 1.2 eV off. The work and the dipole are unchecked. About a fifth of the library was added after this comparison: most of its magnets, ordered alloys and semimetals, every crystal of over 24 atoms, and those with Pr, Nd or a noble gas.", "properties": {"valence offset": {"bar": "missed, with a mean error in a change of 0.92 eV, against a bar of 0.35 and 1.76 for predicting no change", "least_change_taken_as_resolved": "0.95 eV"}, "conduction offset": {"bar": "missed, with a mean error in a change of 0.70 eV, against a bar of 0.35 and 1.42 for predicting no change", "least_change_taken_as_resolved": "0.95 eV"}}}, "warnings": ["Si₃Ge is a small ordered cell, which stands for a crystal whose mixed atoms are usually disordered. Its gap and band edges may differ from a random one's by a few tenths of an eV.", "Nothing tests how far the two crystals would react in time, or whether this interface could be grown. Other faces, endings or oxygen contents can give very different values."], "caution": "Some of these results are doubtful; see the notes after them.", "substrate": {"formula": "Si3Ge", "space_group": "P-4m2", "lattice_lengths_A": [3.868, 3.868, 5.496], "face": "(112)", "cells_in_the_ending": 1, "outer_planes_before_relaxing": "Si₃Ge, Si₃Ge at 2.0 Å", "on_the_relaxed_bare_face": "each element's outermost atom lies at a depth of 0.0 Å for Ge and 0.3 Å for Si", "hse06_gap_eV": 0.82, "r2scan_rvv10_gap_without_spin_orbit_coupling_eV": 0.47, "spin_orbit_coupling_included": true, "bare_ionisation_energy_eV": 5.23, "bare_electron_affinity_eV": 4.4}, "film": {"formula": "ZnGeN2", "space_group": "Pna2_1", "lattice_lengths_A": [5.439, 6.42, 5.182], "face": "(010)", "cells_in_the_ending": 1, "outer_planes_before_relaxing": "ZnGeN₂, ZnGeN₂ at 1.7 Å", "on_the_relaxed_bare_face": "each element's outermost atom lies at a depth of 0.0 Å for N, 0.3 Å for Zn and 0.4 Å for Ge", "note": "The lattice lengths are the unstrained crystal's, and the bare levels the strained film's.", "hse06_gap_eV": 3.26, "r2scan_rvv10_gap_without_spin_orbit_coupling_eV": 2.27, "spin_orbit_coupling_included": true, "bare_ionisation_energy_eV": 6.96, "bare_electron_affinity_eV": 3.7}, "fit": "3 cells of ZnGeN₂(010) on 2 of Si₃Ge(112), with [100] along [1-10], in 84.8 Å² and 248 atoms; the film is strained by +0.6% and −0.2% in the plane and +0.0% along its normal", "values": {"valence_offset_eV": -1.89, "conduction_offset_eV": 0.55, "work_of_separation_J_per_m2": 2.69, "shortest_distance_across_A": 1.75, "interface_dipole_eV": -0.15, "alignment": "straddling (type I), with the lower conduction edge in Si₃Ge and the higher valence edge in Si₃Ge"}, "standard_errors": {}, "definitions": {"valence_offset_eV": "The film's valence edge less the substrate's.", "conduction_offset_eV": "The film's conduction edge less the substrate's.", "work_of_separation_J_per_m2": "The energy to part the interface into two relaxed slabs, with the film still strained.", "shortest_distance_across_A": "The shortest distance between an atom of the substrate and one of the film.", "interface_dipole_eV": "How far joining raises the film's levels against the substrate's, from where a common vacuum level puts them."}, "search": ["the learned potential PET-MAD, with D3's dispersion, relaxed 64 placings of 2 pairs of endings, and has a work of separation of 2.61 J/m² for this one", "Si₃Ge ends, before relaxing and in one cell of its face, in Si₃Ge, Si₃Ge at 2.0 Å", "ZnGeN₂ ends, before relaxing and in one cell of its face, in ZnGeN₂, ZnGeN₂ at 1.7 Å", "Si₃Ge's indices are on its ordered cell's axes, and its (112) is the (110) face of its parent diamond structure", "the far face of Si₃Ge, away from the interface, is capped with hydrogen, which the count of atoms includes"], "other_endings": ["in the same DFT with ZnGeN₂ ending in another arrangement of the same planes, which ranks 0.26 J/m² behind: valence offset −1.80 eV, conduction offset +0.64 eV, dipole −0.10 eV and work of separation 2.48 J/m², with a bare ionisation energy of 6.93 eV for ZnGeN₂ and N–Si nearest across (its joined cell's furthest atom, of Si, moved 0.72 Å; less sure, for next to no gap in the joined cell and states deep in a bare slab's gap)"], "bonding": "shortest distance across 1.75 Å (N–Si, the film's atom first); contacts within 1.17 times their covalent radii and 0.7 Å of both atoms' shortest: N–Si 4.7 per nm² at 1.75–1.87 Å, N–Ge 1.2 per nm² at 2.02 Å, Zn–Si 1.2 per nm² at 2.26 Å, Ge–Si 1.2 per nm² at 2.35 Å, Ge–Ge 1.2 per nm² at 2.42 Å", "structure": {"cell_A": [[5.47, 0.0, 0.0], [0.0, 15.509, 0.0], [0.0, 0.0, 56.0]], "symbols": "Si Ge Si Si Si Ge Si Si Si Ge Si Si Si Ge Si Si Si Ge Si Si Si Ge Si Si Si Ge Si Si Si Ge Si Si Si Ge Si Si Si Ge Si Si Si Ge Si Si Si Ge Si Si H H H H Si Ge Si Si Si Ge Si Si Si Ge Si Si Si Ge Si Si Si Ge Si Si Si Ge Si Si Si Ge Si Si Si Ge Si Si Si Ge Si Si Si Ge Si Si Si Ge Si Si Si Ge Si Si H H H H N Ge Zn N N Zn Ge N N Ge Zn N N Zn Ge N N Ge Zn N N Zn Ge N N Ge Zn N N Zn Ge N N Ge Zn N N Zn Ge N N Ge Zn N N Zn Ge N N Ge Zn N N Zn Ge N N Ge Zn N N Zn Ge N N Ge Zn N N Zn Ge N N Ge Zn N N Zn Ge N N Ge Zn N N Zn Ge N N Ge Zn N N Zn Ge N N Ge Zn N N Zn Ge N N Ge Zn N N Zn Ge N N Ge Zn N N Zn Ge N N Ge Zn N N Zn Ge N N Ge Zn N N Zn Ge N N Ge Zn N N Zn Ge N", "substrate_atoms": 104, "positions_from_the_learned_potential_A": [[1.41, 3.8, 8.22], [2.72, 5.78, 8.24], [2.72, 1.87, 8.25], [1.35, 7.72, 8.26], [4.11, 1.85, 10.14], [0.01, 3.82, 10.15], [5.47, 7.69, 10.17], [4.1, 5.77, 10.18], [1.37, 7.66, 12.07], [2.73, 1.87, 12.09], [2.74, 5.75, 12.1], [1.37, 3.84, 12.12], [4.1, 5.72, 14.01], [0.0, 7.68, 14.03], [0.0, 3.8, 14.03], [4.1, 1.89, 14.05], [1.37, 3.79, 15.95], [2.74, 5.75, 15.97], [2.74, 1.88, 15.97], [1.37, 7.71, 15.99], [4.1, 1.86, 17.89], [0.0, 3.82, 17.91], [0.0, 7.7, 17.91], [4.1, 5.78, 17.93], [1.37, 7.69, 19.83], [2.74, 1.89, 19.84], [2.74, 5.77, 19.84], [1.37, 3.85, 19.86], [4.1, 5.76, 21.76], [0.0, 7.72, 21.78], [0.0, 3.84, 21.78], [4.1, 1.92, 21.8], [1.37, 3.83, 23.7], [2.74, 5.79, 23.72], [2.74, 1.91, 23.72], [1.37, 7.75, 23.74], [4.01, 1.88, 25.74], [5.46, 3.8, 25.71], [5.45, 7.7, 25.59], [4.11, 5.76, 25.7], [1.48, 7.68, 27.36], [2.69, 1.93, 27.81], [2.72, 5.75, 27.6], [1.27, 3.91, 27.77], [3.87, 6.12, 29.61], [5.27, 15.22, 29.69], [5.44, 4.14, 29.8], [4.19, 1.98, 29.79], [0.53, 3.8, 7.01], [3.62, 5.8, 7.0], [3.58, 1.84, 7.03], [0.48, 7.72, 7.04], [1.41, 11.55, 8.22], [2.72, 13.53, 8.24], [2.72, 9.62, 8.25], [1.35, 15.47, 8.26], [4.11, 9.61, 10.14], [0.01, 11.57, 10.15], [5.47, 15.44, 10.17], [4.1, 13.53, 10.18], [1.37, 15.42, 12.07], [2.73, 9.63, 12.09], [2.74, 13.5, 12.1], [1.37, 11.59, 12.12], [4.1, 13.48, 14.01], [0.0, 15.44, 14.03], [0.0, 11.56, 14.03], [4.1, 9.64, 14.05], [1.37, 11.55, 15.95], [2.74, 13.51, 15.97], [2.74, 9.63, 15.97], [1.37, 15.46, 15.99], [4.1, 9.62, 17.89], [0.0, 11.58, 17.91], [5.47, 15.45, 17.91], [4.1, 13.54, 17.93], [1.37, 15.44, 19.83], [2.74, 9.65, 19.84], [2.74, 13.52, 19.84], [1.37, 11.61, 19.86], [4.1, 13.51, 21.76], [0.0, 15.47, 21.78], [0.0, 11.6, 21.78], [4.1, 9.68, 21.8], [1.37, 11.58, 23.7], [2.74, 13.54, 23.72], [2.74, 9.67, 23.72], [1.37, 15.5, 23.74], [4.14, 9.63, 25.56], [5.45, 11.61, 25.59], [5.47, 0.01, 25.71], [4.11, 13.61, 25.7], [1.27, 15.44, 27.72], [2.84, 9.63, 27.52], [2.7, 13.56, 27.59], [1.49, 11.6, 27.4], [3.9, 13.07, 29.55], [0.12, 7.67, 29.22], [0.11, 11.58, 29.2], [4.35, 9.65, 29.36], [0.53, 11.55, 7.01], [3.62, 13.56, 7.0], [3.58, 9.59, 7.03], [0.48, 15.48, 7.04], [0.42, 7.23, 49.0], [4.33, 6.57, 48.56], [0.31, 3.93, 48.7], [4.02, 4.82, 48.72], [3.23, 7.4, 47.36], [1.37, 6.65, 47.32], [3.19, 9.26, 47.26], [1.42, 4.63, 47.15], [4.15, 4.63, 45.73], [0.46, 9.24, 45.64], [4.08, 6.66, 45.6], [0.52, 7.38, 45.56], [1.24, 4.8, 44.13], [3.15, 4.09, 44.05], [1.3, 6.67, 44.04], [3.08, 7.22, 43.94], [0.34, 7.22, 42.53], [4.03, 6.67, 42.44], [0.42, 4.09, 42.43], [3.98, 4.8, 42.34], [3.25, 7.39, 40.92], [1.34, 6.66, 40.84], [3.2, 9.25, 40.83], [1.42, 4.63, 40.73], [4.16, 4.63, 39.33], [0.46, 9.25, 39.23], [4.07, 6.66, 39.22], [0.51, 7.39, 39.13], [1.24, 4.8, 37.71], [3.15, 4.09, 37.63], [1.3, 6.67, 37.62], [3.08, 7.22, 37.52], [0.34, 7.22, 36.11], [4.04, 6.67, 36.03], [0.4, 4.08, 36.03], [3.98, 4.81, 35.93], [3.27, 7.39, 34.51], [1.36, 6.68, 34.45], [3.22, 9.26, 34.45], [1.41, 4.65, 34.31], [4.12, 4.64, 32.95], [0.52, 9.25, 32.88], [4.11, 6.68, 32.82], [0.55, 7.36, 32.74], [1.06, 4.74, 31.18], [3.07, 4.13, 31.31], [1.28, 6.75, 31.14], [3.12, 6.9, 31.05], [0.42, 12.4, 49.0], [4.33, 11.74, 48.56], [0.31, 9.1, 48.7], [4.02, 9.99, 48.72], [3.23, 12.57, 47.36], [1.37, 11.82, 47.32], [3.19, 14.43, 47.26], [1.42, 9.8, 47.15], [4.15, 9.8, 45.73], [0.46, 14.41, 45.64], [4.08, 11.83, 45.6], [0.52, 12.55, 45.56], [1.24, 9.97, 44.13], [3.15, 9.26, 44.05], [1.3, 11.83, 44.04], [3.08, 12.39, 43.94], [0.34, 12.39, 42.53], [4.03, 11.83, 42.44], [0.42, 9.25, 42.43], [3.98, 9.97, 42.34], [3.25, 12.56, 40.92], [1.34, 11.83, 40.84], [3.2, 14.42, 40.83], [1.42, 9.8, 40.73], [4.16, 9.8, 39.33], [0.46, 14.42, 39.23], [4.07, 11.83, 39.22], [0.51, 12.56, 39.13], [1.24, 9.97, 37.71], [3.15, 9.26, 37.63], [1.3, 11.83, 37.62], [3.08, 12.39, 37.52], [0.34, 12.39, 36.11], [4.04, 11.83, 36.02], [0.42, 9.25, 36.05], [4.0, 9.98, 35.95], [3.26, 12.54, 34.48], [1.34, 11.82, 34.42], [3.17, 14.4, 34.44], [1.44, 9.79, 34.41], [4.2, 9.79, 32.96], [0.41, 14.41, 32.8], [4.1, 11.82, 32.73], [0.53, 12.56, 32.66], [1.46, 9.95, 31.53], [3.22, 9.17, 31.27], [1.37, 11.73, 31.18], [3.08, 12.58, 31.03], [0.42, 2.06, 49.0], [4.33, 1.4, 48.56], [0.31, 14.27, 48.7], [4.02, 15.16, 48.72], [3.23, 2.23, 47.36], [1.37, 1.48, 47.32], [3.19, 4.09, 47.26], [1.42, 14.97, 47.15], [4.15, 14.97, 45.73], [0.46, 4.07, 45.64], [4.08, 1.49, 45.6], [0.52, 2.21, 45.56], [1.24, 15.14, 44.13], [3.15, 14.43, 44.05], [1.3, 1.5, 44.04], [3.08, 2.05, 43.94], [0.34, 2.05, 42.53], [4.03, 1.5, 42.44], [0.42, 14.42, 42.43], [3.98, 15.14, 42.34], [3.25, 2.22, 40.92], [1.34, 1.49, 40.84], [3.2, 4.08, 40.83], [1.42, 14.97, 40.73], [4.16, 14.97, 39.33], [0.46, 4.08, 39.23], [4.07, 1.49, 39.22], [0.51, 2.22, 39.13], [1.24, 15.14, 37.71], [3.15, 14.43, 37.63], [1.3, 1.5, 37.62], [3.08, 2.05, 37.52], [0.34, 2.05, 36.11], [4.04, 1.49, 36.04], [0.41, 14.41, 36.02], [3.97, 15.14, 35.92], [3.24, 2.22, 34.54], [1.35, 1.48, 34.44], [3.17, 4.07, 34.45], [1.4, 14.97, 34.28], [4.12, 15.01, 32.93], [0.41, 4.07, 32.87], [4.11, 1.53, 32.87], [0.54, 2.23, 32.76], [1.1, 15.25, 31.23], [2.95, 14.56, 31.4], [1.27, 1.71, 31.09], [3.14, 2.1, 31.19]], "relaxed_positions_A": [[1.41, 3.8, 8.22], [2.72, 5.78, 8.24], [2.72, 1.87, 8.25], [1.35, 7.72, 8.26], [4.11, 1.85, 10.14], [0.01, 3.82, 10.15], [5.47, 7.69, 10.17], [4.1, 5.77, 10.18], [1.37, 7.66, 12.07], [2.73, 1.87, 12.09], [2.74, 5.75, 12.1], [1.37, 3.84, 12.12], [4.1, 5.72, 14.01], [0.0, 7.68, 14.03], [0.0, 3.8, 14.03], [4.1, 1.89, 14.05], [1.37, 3.79, 15.95], [2.74, 5.75, 15.97], [2.74, 1.88, 15.97], [1.37, 7.71, 15.99], [4.1, 1.86, 17.89], [0.0, 3.82, 17.91], [0.0, 7.7, 17.91], [4.1, 5.78, 17.93], [1.37, 7.69, 19.83], [2.74, 1.89, 19.84], [2.74, 5.77, 19.84], [1.37, 3.85, 19.86], [4.1, 5.76, 21.76], [0.0, 7.72, 21.78], [0.0, 3.84, 21.78], [4.1, 1.92, 21.8], [1.37, 3.83, 23.7], [2.74, 5.79, 23.72], [2.74, 1.91, 23.72], [1.37, 7.75, 23.74], [4.0, 1.89, 25.74], [5.46, 3.8, 25.7], [5.45, 7.71, 25.6], [4.12, 5.76, 25.69], [1.49, 7.7, 27.37], [2.69, 1.93, 27.84], [2.72, 5.76, 27.59], [1.27, 3.92, 27.75], [3.89, 6.12, 29.6], [5.27, 15.25, 29.7], [5.41, 4.15, 29.78], [4.21, 2.02, 29.82], [0.53, 3.8, 7.01], [3.62, 5.8, 7.0], [3.58, 1.84, 7.03], [0.48, 7.72, 7.04], [1.41, 11.55, 8.22], [2.72, 13.53, 8.24], [2.72, 9.62, 8.25], [1.35, 15.47, 8.26], [4.11, 9.61, 10.14], [0.01, 11.57, 10.15], [5.47, 15.44, 10.17], [4.1, 13.53, 10.18], [1.37, 15.42, 12.07], [2.73, 9.63, 12.09], [2.74, 13.5, 12.1], [1.37, 11.59, 12.12], [4.1, 13.48, 14.01], [0.0, 15.44, 14.03], [0.0, 11.56, 14.03], [4.1, 9.64, 14.05], [1.37, 11.55, 15.95], [2.74, 13.51, 15.97], [2.74, 9.63, 15.97], [1.37, 15.46, 15.99], [4.1, 9.62, 17.89], [0.0, 11.58, 17.91], [5.47, 15.45, 17.91], [4.1, 13.54, 17.93], [1.37, 15.44, 19.83], [2.74, 9.65, 19.84], [2.74, 13.52, 19.84], [1.37, 11.61, 19.86], [4.1, 13.51, 21.76], [0.0, 15.47, 21.78], [0.0, 11.6, 21.78], [4.1, 9.68, 21.8], [1.37, 11.58, 23.7], [2.74, 13.54, 23.72], [2.74, 9.67, 23.72], [1.37, 15.5, 23.74], [4.14, 9.64, 25.57], [5.45, 11.61, 25.6], [5.46, 0.01, 25.7], [4.12, 13.6, 25.69], [1.27, 15.44, 27.7], [2.86, 9.64, 27.54], [2.71, 13.57, 27.59], [1.5, 11.6, 27.4], [3.91, 13.09, 29.56], [0.13, 7.68, 29.23], [0.12, 11.58, 29.21], [4.36, 9.65, 29.39], [0.53, 11.55, 7.01], [3.62, 13.56, 7.0], [3.58, 9.59, 7.03], [0.48, 15.48, 7.04], [0.42, 7.23, 49.03], [4.34, 6.57, 48.58], [0.31, 3.93, 48.72], [4.03, 4.82, 48.75], [3.24, 7.4, 47.38], [1.38, 6.65, 47.34], [3.2, 9.26, 47.28], [1.43, 4.63, 47.18], [4.16, 4.62, 45.76], [0.47, 9.24, 45.66], [4.09, 6.66, 45.62], [0.53, 7.38, 45.58], [1.25, 4.8, 44.16], [3.16, 4.08, 44.07], [1.3, 6.66, 44.06], [3.08, 7.22, 43.97], [0.35, 7.22, 42.55], [4.04, 6.66, 42.46], [0.42, 4.08, 42.45], [3.98, 4.8, 42.37], [3.26, 7.38, 40.95], [1.35, 6.66, 40.86], [3.2, 9.24, 40.85], [1.43, 4.63, 40.76], [4.16, 4.63, 39.35], [0.47, 9.24, 39.25], [4.08, 6.66, 39.24], [0.52, 7.38, 39.16], [1.25, 4.8, 37.74], [3.16, 4.08, 37.65], [1.3, 6.66, 37.64], [3.08, 7.22, 37.55], [0.35, 7.22, 36.14], [4.04, 6.67, 36.05], [0.41, 4.08, 36.04], [3.98, 4.8, 35.96], [3.27, 7.39, 34.53], [1.37, 6.68, 34.45], [3.22, 9.26, 34.47], [1.41, 4.66, 34.32], [4.12, 4.64, 32.97], [0.52, 9.25, 32.9], [4.11, 6.68, 32.83], [0.56, 7.37, 32.75], [1.02, 4.74, 31.18], [3.03, 4.14, 31.35], [1.27, 6.74, 31.14], [3.12, 6.83, 31.05], [0.42, 12.4, 49.03], [4.34, 11.74, 48.58], [0.31, 9.1, 48.72], [4.03, 9.99, 48.75], [3.24, 12.57, 47.38], [1.38, 11.82, 47.34], [3.2, 14.43, 47.28], [1.43, 9.8, 47.18], [4.16, 9.79, 45.76], [0.47, 14.41, 45.66], [4.09, 11.83, 45.62], [0.53, 12.55, 45.58], [1.25, 9.97, 44.16], [3.16, 9.25, 44.07], [1.3, 11.83, 44.06], [3.08, 12.39, 43.97], [0.35, 12.38, 42.55], [4.04, 11.83, 42.46], [0.42, 9.25, 42.45], [3.98, 9.97, 42.37], [3.26, 12.55, 40.95], [1.35, 11.83, 40.86], [3.2, 14.41, 40.85], [1.43, 9.8, 40.76], [4.16, 9.8, 39.35], [0.47, 14.41, 39.25], [4.08, 11.83, 39.24], [0.52, 12.55, 39.16], [1.25, 9.97, 37.74], [3.16, 9.25, 37.65], [1.3, 11.83, 37.64], [3.08, 12.39, 37.55], [0.35, 12.38, 36.14], [4.04, 11.83, 36.04], [0.42, 9.25, 36.07], [4.0, 9.97, 35.98], [3.27, 12.54, 34.5], [1.34, 11.82, 34.41], [3.18, 14.4, 34.45], [1.44, 9.79, 34.44], [4.21, 9.8, 33.0], [0.42, 14.41, 32.8], [4.1, 11.83, 32.73], [0.53, 12.57, 32.68], [1.46, 9.96, 31.55], [3.23, 9.22, 31.3], [1.37, 11.76, 31.19], [3.08, 12.59, 31.05], [0.42, 2.06, 49.03], [4.34, 1.4, 48.58], [0.31, 14.27, 48.72], [4.03, 15.16, 48.75], [3.24, 2.23, 47.38], [1.38, 1.48, 47.34], [3.2, 4.09, 47.28], [1.43, 14.97, 47.18], [4.16, 14.96, 45.76], [0.47, 4.07, 45.66], [4.09, 1.49, 45.62], [0.53, 2.21, 45.58], [1.25, 15.14, 44.16], [3.16, 14.42, 44.07], [1.3, 1.49, 44.06], [3.08, 2.05, 43.97], [0.35, 2.05, 42.55], [4.04, 1.49, 42.46], [0.42, 14.42, 42.45], [3.98, 15.14, 42.37], [3.26, 2.21, 40.95], [1.35, 1.49, 40.86], [3.2, 4.07, 40.85], [1.43, 14.97, 40.76], [4.16, 14.97, 39.35], [0.47, 4.07, 39.25], [4.08, 1.49, 39.24], [0.52, 2.21, 39.16], [1.25, 15.14, 37.74], [3.16, 14.42, 37.65], [1.3, 1.49, 37.64], [3.08, 2.05, 37.55], [0.35, 2.05, 36.14], [4.04, 1.49, 36.06], [0.42, 14.41, 36.03], [3.97, 15.14, 35.95], [3.25, 2.22, 34.56], [1.36, 1.49, 34.44], [3.17, 4.07, 34.47], [1.4, 14.97, 34.3], [4.13, 15.01, 32.96], [0.41, 4.06, 32.87], [4.14, 1.53, 32.89], [0.57, 2.24, 32.77], [1.1, 15.25, 31.24], [2.96, 14.58, 31.42], [1.31, 1.72, 31.07], [3.18, 2.12, 31.23]], "largest_force_eV_per_A": 0.04}, "notes_on_the_results": {"warnings": ["Alone, the slab of Si₃Ge has states deep in its gap, as a face that isn't fully reconstructed does. Its bare levels, the dipole and the work may therefore be far from a real surface's, and so may the line-up where the crystals hardly bond."]}, "run_times": ["structure search with the learned potential PET-MAD and D3 (248 atoms): 753 s on 16 vCPUs (AMD EPYC).", "r²SCAN+rVV10 potentials and edges of a bulk crystal in our DFT code, 2 runs (4 to 16 atoms): 4 to 10 s each on 16 vCPUs (AMD EPYC).", "HSE06 band edges of a bulk crystal in our DFT code, 2 runs (4 to 16 atoms): 7 to 16 s each on 16 vCPUs (AMD EPYC).", "r²SCAN+rVV10 relaxation of a slab in our DFT code, 5 runs (104 to 248 atoms): 198 to 1,510 s each on 16 vCPUs (Intel Xeon).", "r²SCAN+rVV10 single point of a slab in our DFT code, 5 runs (104 to 248 atoms): 37 to 362 s each on 16 vCPUs (AMD EPYC, Intel Xeon)."]}